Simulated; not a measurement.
{"title": "B dissolved in TiN, between its sites and at its vacancies", "series": ["B in conducting nitrides, at vacancies", "B in conducting nitrides, between the sites", "Light impurities in TiN, at N vacancies", "Light impurities in TiN, at Ti vacancies", "Light impurities in TiN, between the sites"], "method": "Plane-wave PAW DFT in VASP 6.6.1, in a neutral periodic cell of the ideal crystal, of fixed size, with no spin–orbit coupling. The supercells have no spin, though PBEsol tested the guest's main structures for a moment. The learned potentials PET-OMat-S 1.0 and PET-MAD-S 1.6 proposed structures and shaped the optimiser's steps, and give none of the values. r²SCAN relaxed them with quicker settings: a coarse 2×2×2 k-mesh, a smearing of 0.2 eV, a cutoff of 400 eV, and softer PAW datasets, some with fewer semicore shells. Those also gave the guest's force constants, by central differences with the host held still. Its final energies are single points at 500 eV, with the recommended or harder datasets, on a 5×5×5 mesh in the coarse mesh's density (Harris's energy), extrapolated from a smearing of 0.1 eV to none. For those each structure was given any symmetry that it had within 0.1 Å, and stretched to those datasets' lattice, which was relaxed at 800 eV. r²SCAN+rVV10, PBEsol and RPBE gave single points at those structures on the coarse mesh, stretched to each one's own lattice (for r²SCAN+rVV10 only to first order, by the pressure), and take r²SCAN's correction for the mesh and its force constants. Each relaxed its own gases and elements.", "search": "Each potential relaxed the guest from starts all over the crystal and within 2.8 Å of each vacancy, and shook the lowest forms. Forms with a neighbour of another element in the vacancy, and the guest at that neighbour's site, were also sought. r²SCAN screened the unlike low ones by single points, and relaxed the likeliest. A lower form can be missed, and the guest meets no other defect or guest. Twenty random cases were searched again, harder and from another seed but with the same potentials. They gave no lower interstitial, and one trap that was 0.04 eV lower. ", "definitions": "A solution energy is that of putting one guest atom in the crystal, in the lowest form found, and is positive where that costs energy. It's static unless it has the zero-point energies, of the guest and the gas alone. At a vacancy the guest may take the empty site or lie beside it, and the removed atom joins its own pure element (N₂ gas; hexagonal close-packed Ti), so those energies are lower in a crystal that is poor in that element, and the sites are not for one equilibrium. A binding energy is that gained when an interstitial guest meets a vacancy that is already there. A solubility is the guests per host atom in equilibrium with 1 bar of each named gas, for an ideal gas and guests that don't meet. Above about −2 it only says how far the guest's activity must fall for the solution to be dilute, and any compound that the guest forms with the host would cap it. Values at a temperature count the guest's own harmonic vibrations and its equivalent places, but not the host's vibrations, expansion, melting or changes of phase, which can be worth a decade or two. A relaxation volume is the defect's swelling of the crystal at a fixed shape: the rise in the cell's pressure times its volume, over the bulk modulus for an even scaling of the perfect crystal. A free crystal's can differ much where the crystal is anisotropic or its atoms shift under pressure, and a small one even in sign. The strain energy is roughly what the even swelling would release, and hasn't been taken off.", "known_errors": "We found no sound measurement for this sort of guest and host, so these values are unchecked. In tests, a still finer mesh moved solution and binding energies by up to 0.07 eV (6%) in eight cases, harder datasets at 600 eV by up to 0.04 eV (1%) in six, and a self-consistent density moved five solution energies by up to 0.03 eV (1%). Seventeen metals' vacancies were within 3% of a second program's. The fine mesh's own correction can be 0.6 eV (20 to 60%), so the other methods, which borrow it, aren't wholly independent. The cell's size wasn't tested. Relaxation volumes come from the coarse mesh, and were up to 12% off for five interstitials, and probably about 20% for copper's vacancy, though one doubtful test gave 50%.", "host": {"name": "TiN", "structure": "rock salt", "space_group": "Fm-3m (225)", "r²SCAN lattice constants, Å": [4.239, 4.239, 4.239], "r²SCAN bulk modulus, under a uniform stretch with no relaxation, GPa": 293, "supercell": "128 sites, about 12 Å or more from their images", "formation energy, eV per atom": {"r²SCAN": -1.93, "r²SCAN+rVV10": -2.02, "PBEsol": -1.93, "RPBE": -1.51}, "r²SCAN mean Bader charges, e": {"Ti": 1.81, "N": -1.81}}, "forms": {"as an interstitial": {"solution energy, eV": {"from α-rhombohedral B": {"static": {"r²SCAN": 5.35, "r²SCAN+rVV10": 5.41, "PBEsol": 4.71, "RPBE": 4.7}}, "from B₂H₆, leaving H₂": {"static": {"r²SCAN": 5.47, "r²SCAN+rVV10": 5.44, "PBEsol": 4.76, "RPBE": 4.84}, "with zero-point energies": {"r²SCAN": 5.18, "r²SCAN+rVV10": 5.15, "PBEsol": 4.45, "RPBE": 4.54}}}, "agreement": "r²SCAN, r²SCAN+rVV10, PBEsol and RPBE put the static solution energy from α-rhombohedral B from 4.70 to 5.41 eV, a spread of 13% of r²SCAN's value.", "log₁₀ of the solubility in this form": {"under B₂H₆ and H₂": {"100 °C": {"r²SCAN": -66.0, "r²SCAN+rVV10": -65.6, "PBEsol": -56.7, "RPBE": -57.5}, "400 °C": {"r²SCAN": -34.1, "r²SCAN+rVV10": -33.9, "PBEsol": -29.0, "RPBE": -29.4}, "800 °C": {"r²SCAN": -19.2, "r²SCAN+rVV10": -19.1, "PBEsol": -16.1, "RPBE": -16.3}}}, "r²SCAN's lowest form": {"form": "The guest lies 1.46 Å from the nearest site, which is one of Ti.", "guest's nearest atoms' distances, Å": {"N": [1.52, 1.52, 1.52], "Ti": [1.96]}, "guest's Bader charge, e": 1.73, "guest's Bader volume, Å³": 2.4, "quanta of the guest's vibrations, meV": [98, 98, 98], "relaxation volume, Å³": 9.6, "strain energy of the fixed cell, eV": 0.07, "atoms around the guest (x y z from it, Å)": "N -0.75 -0.75 -1.09; N -0.75 1.09 0.75; N 1.09 -0.75 0.75; Ti -1.13 -1.13 1.13; Ti -0.89 1.43 -1.43; Ti 1.43 -0.89 -1.43; Ti 1.43 1.43 0.89; N 1.31 1.31 -1.31; N -3.07 -0.87 0.87; N -0.87 -3.07 0.87; N -0.87 -0.87 3.07; Ti -2.98 -0.84 -1.28; Ti -2.98 1.28 0.84; Ti -0.84 -2.98 -1.28; Ti -0.84 1.28 2.98; Ti 1.28 -2.98 0.84; Ti 1.28 -0.84 2.98; N 1.28 1.28 2.96; N 1.28 -2.96 -1.28; N -2.96 1.28 -1.28"}, "other low forms": [{"static energy over that form, eV": {"r²SCAN": 0.06, "r²SCAN+rVV10": 0.05, "PBEsol": -0.06, "RPBE": 0.01}, "in r²SCAN": {"form": "The guest lies 1.84 Å from the nearest site, which is one of N.", "guest's nearest atoms' distances, Å": {"N": [1.61, 1.61, 1.61, 1.61]}, "guest's Bader charge, e": 1.94, "guest's Bader volume, Å³": 1.9, "quanta of the guest's vibrations, meV": [81, 81, 81], "relaxation volume, Å³": 8.7, "strain energy of the fixed cell, eV": 0.06, "atoms around the guest (x y z from it, Å)": "N -0.93 -0.93 -0.93; N -0.93 0.93 0.93; N 0.93 -0.93 0.93; N 0.93 0.93 -0.93; Ti -1.25 -1.25 1.25; Ti -1.25 1.25 -1.25; Ti 1.25 -1.25 -1.25; Ti 1.25 1.25 1.25"}}]}, "at the N vacancy": {"lone vacancy's formation energy, eV": {"r²SCAN": 3.05, "r²SCAN+rVV10": 3.25, "PBEsol": 2.83, "RPBE": 2.11}, "solution energy, with the making of the vacancy, eV": {"from α-rhombohedral B": {"static": {"r²SCAN": 2.57, "r²SCAN+rVV10": 2.73, "PBEsol": 2.79, "RPBE": 1.95}}, "from B₂H₆, leaving H₂": {"static": {"r²SCAN": 2.7, "r²SCAN+rVV10": 2.77, "PBEsol": 2.84, "RPBE": 2.09}, "with zero-point energies": {"r²SCAN": 2.39, "r²SCAN+rVV10": 2.46, "PBEsol": 2.54, "RPBE": 1.79}}}, "binding energy, eV": {"static": {"r²SCAN": 5.83, "r²SCAN+rVV10": 5.93, "PBEsol": 4.75, "RPBE": 4.86}, "with zero-point energies": {"r²SCAN": 5.84, "r²SCAN+rVV10": 5.94, "PBEsol": 4.74, "RPBE": 4.86}}, "agreement": "r²SCAN, r²SCAN+rVV10, PBEsol and RPBE put the static binding energy from 4.75 to 5.93 eV, a spread of 20% of r²SCAN's value.", "log₁₀ of the vacancies per host atom that would trap half of the guests": {"100 °C": {"r²SCAN": -78.3, "r²SCAN+rVV10": -79.6, "PBEsol": -63.9, "RPBE": -65.1}, "400 °C": {"r²SCAN": -43.1, "r²SCAN+rVV10": -43.9, "PBEsol": -35.2, "RPBE": -35.8}, "800 °C": {"r²SCAN": -26.8, "r²SCAN+rVV10": -27.3, "PBEsol": -21.9, "RPBE": -22.2}}, "in r²SCAN": {"form": "The guest is on a site of N, 0.0 Å from its centre.", "guest's nearest atoms' distances, Å": {"Ti": [2.13, 2.13, 2.13, 2.13, 2.13, 2.13]}, "guest's Bader charge, e": -1.72, "guest's Bader volume, Å³": 12.1, "quanta of the guest's vibrations, meV": [87, 87, 87], "relaxation volume, Å³": 3.6, "strain energy of the fixed cell, eV": 0.01, "atoms around the guest (x y z from it, Å)": "Ti -2.13 0.00 0.00; Ti 0.00 -2.13 0.00; Ti 0.00 0.00 2.13; Ti 0.00 0.00 -2.13; Ti 0.00 2.13 0.00; Ti 2.13 0.00 0.00; N 0.00 2.13 2.13; N 0.00 -2.13 -2.13; N 2.13 0.00 2.13; N 2.13 -2.13 0.00; N -2.13 0.00 -2.13; N -2.13 2.13 0.00; N 2.13 2.13 0.00; N 2.13 0.00 -2.13; N 0.00 2.13 -2.13; N -2.13 -2.13 0.00; N -2.13 0.00 2.13; N 0.00 -2.13 2.13"}}, "at the Ti vacancy": {"lone vacancy's formation energy, eV": {"r²SCAN": 3.05, "r²SCAN+rVV10": 3.24, "PBEsol": 3.66, "RPBE": 2.8}, "solution energy, with the making of the vacancy, eV": {"from α-rhombohedral B": {"static": {"r²SCAN": 4.47, "r²SCAN+rVV10": 4.6, "PBEsol": 4.48, "RPBE": 3.97}}, "from B₂H₆, leaving H₂": {"static": {"r²SCAN": 4.6, "r²SCAN+rVV10": 4.63, "PBEsol": 4.53, "RPBE": 4.1}, "with zero-point energies": {"r²SCAN": 4.3, "r²SCAN+rVV10": 4.33, "PBEsol": 4.24, "RPBE": 3.82}}}, "binding energy, eV": {"static": {"r²SCAN": 3.93, "r²SCAN+rVV10": 4.05, "PBEsol": 3.9, "RPBE": 3.53}, "with zero-point energies": {"r²SCAN": 3.93, "r²SCAN+rVV10": 4.06, "PBEsol": 3.88, "RPBE": 3.52}}, "agreement": "r²SCAN, r²SCAN+rVV10, PBEsol and RPBE put the static binding energy from 3.53 to 4.05 eV, a spread of 13% of r²SCAN's value.", "log₁₀ of the vacancies per host atom that would trap half of the guests": {"100 °C": {"r²SCAN": -53.4, "r²SCAN+rVV10": -55.1, "PBEsol": -53.1, "RPBE": -47.9}, "400 °C": {"r²SCAN": -29.7, "r²SCAN+rVV10": -30.6, "PBEsol": -29.6, "RPBE": -26.7}, "800 °C": {"r²SCAN": -18.7, "r²SCAN+rVV10": -19.3, "PBEsol": -18.7, "RPBE": -16.8}}, "in r²SCAN": {"form": "The guest lies 0.94 Å from the nearest site, which is one of Ti. Site with no atom of its own within 0.7 Å: Ti (0.9 Å from the guest).", "guest's nearest atoms' distances, Å": {"N": [1.5, 1.5, 1.5]}, "guest's Bader charge, e": 2.14, "guest's Bader volume, Å³": 2.3, "quanta of the guest's vibrations, meV": [75, 102, 102], "relaxation volume, Å³": -0.4, "strain energy of the fixed cell, eV": 0.0, "atoms around the guest (x y z from it, Å)": "N 0.49 1.33 -0.49; N 0.49 -0.49 1.33; N -1.33 -0.49 -0.49; Ti 0.55 1.66 1.66; Ti -1.66 1.66 -0.55; Ti -1.66 -0.55 1.66; N -1.60 1.60 1.60; N 2.75 -0.55 -0.55; N 0.55 -0.55 -2.75; N 0.55 -2.75 -0.55; Ti 2.68 -0.54 1.52; Ti -1.52 -0.54 -2.68; Ti 2.68 1.52 -0.54; Ti 0.54 1.52 -2.68; Ti -1.52 -2.68 -0.54; Ti 0.54 -2.68 1.52; N 2.66 1.58 1.58; N -1.58 1.58 -2.66; N -1.58 -2.66 1.58"}}}, "run_times": ["a perfect crystal, relaxed in r²SCAN in VASP, 4 runs (2 to 12 atoms): 111 to 417 s each on 32 vCPUs (AMD EPYC, Intel Xeon).", "a perfect crystal, relaxed in PBEsol in VASP, 3 runs (2 to 12 atoms): 52 to 209 s each on 32 vCPUs (AMD EPYC, Intel Xeon).", "a perfect crystal, relaxed in RPBE in VASP, 3 runs (2 to 12 atoms): 71 to 324 s each on 32 vCPUs (AMD EPYC).", "a perfect crystal, relaxed in r²SCAN+rVV10 in VASP, 3 runs (2 to 12 atoms): 106 to 400 s each on 32 vCPUs (AMD EPYC, Intel Xeon).", "a reference gas, relaxed in r²SCAN in VASP, with its vibrations, 3 runs (2 to 8 atoms): 197 to 926 s each on 16 vCPUs (AMD EPYC).", "a reference gas, relaxed in PBEsol in VASP, with its vibrations, 3 runs (2 to 8 atoms): 131 to 347 s each on 16 vCPUs (AMD EPYC).", "a reference gas, relaxed in RPBE in VASP, with its vibrations, 3 runs (2 to 8 atoms): 90 to 338 s each on 16 vCPUs (AMD EPYC).", "a reference gas, relaxed in r²SCAN+rVV10 in VASP, with its vibrations, 3 runs (2 to 8 atoms): 550 to 2,376 s each on 16 vCPUs (AMD EPYC).", "single points in r²SCAN and r²SCAN+rVV10 in VASP, with Bader charges by critic2, and r²SCAN's levels on the fine mesh, 8 runs (127 to 129 atoms): 2,379 to 5,779 s each on 32 vCPUs (AMD EPYC, Intel Xeon).", "a PBEsol single point in VASP, on the coarse mesh, 8 runs (127 to 129 atoms): 940 to 1,760 s each on 16 vCPUs (AMD EPYC, Intel Xeon).", "a RPBE single point in VASP, on the coarse mesh, 8 runs (127 to 129 atoms): 1,087 to 1,857 s each on 16 vCPUs (AMD EPYC, Intel Xeon).", "a search for forms and paths with the learned potential PET-OMat-S 1.0, which only proposes structures (129 atoms): 1,142 s on 8 vCPUs (AMD EPYC).", "a search for forms and paths with the learned potential PET-MAD-S 1.6, which only proposes structures (129 atoms): 1,966 s on 8 vCPUs (AMD EPYC).", "the choice of the next runs, with any further paths from the learned potential PET-OMat-S 1.0, 3 runs: 3 s each on 4 vCPUs (AMD EPYC).", "a r²SCAN single point in VASP, to screen a proposed structure, 16 runs (129 atoms): 774 to 1,470 s each on 16 vCPUs (AMD EPYC, Intel Xeon).", "a r²SCAN relaxation in VASP, with the guest's force constants, 5 runs (128 to 129 atoms): 2,153 to 4,728 s each on 32 vCPUs (AMD EPYC, Intel Xeon).", "a r²SCAN search for a saddle in VASP, with the guest's force constants and a descent to its ends (129 atoms): 7,929 s on 32 vCPUs (Intel Xeon).", "PBEsol single points in VASP, with and without spin, 4 runs (128 to 129 atoms): 2,504 to 2,866 s each on 16 vCPUs (AMD EPYC, Intel Xeon).", "a search for single sites' forms with the learned potential PET-MAD-S 1.6, which only proposes structures, 2 runs (127 atoms): 473 to 630 s each on 4 vCPUs (AMD EPYC).", "a search for single sites' forms with the learned potential PET-OMat-S 1.0, which only proposes structures, 2 runs (127 atoms): 373 to 538 s each on 4 vCPUs (AMD EPYC).", "a r²SCAN relaxation in VASP, 2 runs (127 atoms): 1,274 to 1,331 s each on 32 vCPUs (AMD EPYC).", "a search for the guest's forms at a vacancy with the learned potential PET-OMat-S 1.0, which only proposes structures, 4 runs (128 atoms): 86 to 219 s each on 8 vCPUs (AMD EPYC).", "a search for the guest's forms at a vacancy with the learned potential PET-MAD-S 1.6, which only proposes structures, 2 runs (128 atoms): 141 to 142 s each on 8 vCPUs (AMD EPYC)."]}